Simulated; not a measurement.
{"material": "Fm-3m DyH₂(111) on Fm-3m SrO(100)", "family": "metals on semiconductors and insulators", "design": {"substrate": "SrO", "film": "DyH2", "fit": 1}, "method": "One abrupt interface between two stoichiometric slabs in vacuum, at 0 K, with the film strained to the substrate. Indices are on the axes of each space group's standard setting. Each crystal was relaxed beforehand in r²SCAN+rVV10 in VASP. The learned potential PET-MAD ranked its faces and endings, and with D3 chose the arrangement, and but for magnetic metals and some other magnets set the film's thinning and inner displacements and each slab's far face, which DFT holds as they are. r²SCAN+rVV10 in our DFT code (PAW, 480 eV, dipole correction) relaxed up to 6 Å on each side of the interface, and the same atoms of each slab alone, for up to three pairs of endings. The values are those of the pair with the highest work of separation less the cost of its two cuts, which is the potential's less what the bare slabs gain in DFT. Band edges are those of the unstrained bulk crystals in HSE06, plus any spin–orbit shift from r²SCAN in VASP, lined up by the atoms' potentials in each slab's middle, and followed to the interface along any field there.", "check_against_measurements": {"summary": "The barriers were compared with published measurements on 249 pairs, whatever face was measured and with a pair's two barriers related by its measured gap, and were 0.45 eV off for electrons and 0.53 for holes (root mean square), with the largest misses on wide gaps. Their differences between two substrates under one metal beat predicting none, though for electrons only narrowly without the gaps of over 5 eV, but those between two metals on one substrate didn't: they were 0.44 eV off against 0.38, though 70% of those measured at 0.2 eV or more had the right sign. The works were compared with those of 62 pairs, mostly from liquid drops on ceramics or glass and then raised by 28% (the median by which the solid metals' calculated surface energies exceed their liquids' measured surface tensions), and were 0.76 J/m² too high on average, most of all on nitrides, SiC and diamond, and their differences were worse than predicting none (1.04 against 0.54 J/m²). The dipole is unchecked. Where two metals' barriers were calculated to differ by 0.65 eV or more, the measured difference was typically a third of that, so a ranking of metals is the calculation's, and may not hold in real contacts. The 25 electron barriers that were calculated at 0.6 eV or less, with 1.5 eV or more for holes, were 0.5 eV too low on average. About a fifth of the library was added after this comparison: most of its magnets, ordered alloys and semimetals, every crystal of over 24 atoms, and those with Pr, Nd or a noble gas. Eleven electron barriers with those metals, seven of them Cr's, were then 0.77 eV off, or 0.43 without Cr on BN, which was 2.2 eV too low. Three more were stopped unfinished.", "properties": {"electron barrier": {"bar": "missed, with an error in a change of substrate of 0.63 eV, against a bar of 0.40 and 1.31 for predicting no change", "least_change_taken_as_resolved": "0.65 eV"}, "hole barrier": {"bar": "missed, with an error in a change of substrate of 0.80 eV, against a bar of 0.40 and 1.71 for predicting no change", "least_change_taken_as_resolved": "0.8 eV"}}, "failed": {"a barrier's change between two metals on one substrate": "an error of 0.44 eV, against a bar of 0.40 and 0.38 for predicting no change", "work of separation": "an error in a change of 1.04 J/m², against a bar of 0.45 and 0.54 for predicting no change"}}, "known_limit": "Against measurements of liquid metals on crystals with a gap, this method's works of separation did worse than predicting no change. They are those of ideal, clean faces, and can be many times the measured ones, above all on diamond, SiC and nitrides. Where our DFT code holds a lanthanide's 4f shell in the core, it uses pslibrary's PAW files with an added f projector. That projector was set by agreement with VASP, so a repeat in VASP isn't wholly independent. Our DFT code often warns that a k-mesh, which is shifted off Γ, lacks the crystal's symmetry. For 107 bulk crystals with that warning, the HSE06 gaps were within 0.1 eV of VASP's. Its effect on the slabs is untested.", "warnings": ["The 4f electrons of Dy are held in the core, as for a trivalent atom, by pslibrary's PAW files with an added f projector that was set by agreement with VASP.", "Nothing tests how far the two crystals would react in time, or whether this interface could be grown. Other faces, endings or oxygen contents can give very different values."], "substrate": {"formula": "SrO", "space_group": "Fm-3m", "lattice_lengths_A": [5.149, 5.149, 5.149], "face": "(100)", "cells_in_the_ending": 1, "outer_planes_before_relaxing": "SrO, SrO at 2.6 Å", "on_the_relaxed_bare_face": "each element's outermost atom lies at a depth of 0.0 Å for Sr and 0.1 Å for O", "hse06_gap_eV": 4.77, "r2scan_rvv10_gap_without_spin_orbit_coupling_eV": 3.75, "spin_orbit_coupling_included": true, "bare_ionisation_energy_eV": 4.81, "bare_electron_affinity_eV": 0.03}, "film": {"formula": "DyH2", "space_group": "Fm-3m", "lattice_lengths_A": [5.168, 5.168, 5.168], "face": "(111)", "cells_in_the_ending": 1, "outer_planes_before_relaxing": "H, Dy at 0.7 Å, H at 1.5 Å, H at 3.0 Å", "on_the_relaxed_bare_face": "each element's outermost atom lies at a depth of 0.0 Å for H and 1.0 Å for Dy", "note": "The lattice lengths are the unstrained crystal's, and the bare levels the strained film's.", "bare_work_function_eV": 3.05}, "fit": "6 cells of DyH₂(111) on 5 of SrO(100), with [10-1] along [011], in 66.3 Å² and 142 atoms; the film is strained by −0.4% and −4.1% in the plane and +0.9% along its normal", "values": {"electron_barrier_eV": 1.28, "hole_barrier_eV": 3.5, "work_of_separation_J_per_m2": 0.5, "shortest_distance_across_A": 2.22, "interface_dipole_eV": 1.74}, "standard_errors": {}, "definitions": {"electron_barrier_eV": "The substrate's conduction edge less the Fermi level.", "hole_barrier_eV": "The Fermi level less the substrate's valence edge.", "work_of_separation_J_per_m2": "The energy to part the interface into two relaxed slabs, with the film still strained.", "shortest_distance_across_A": "The shortest distance between an atom of the substrate and one of the film.", "interface_dipole_eV": "How far joining raises the film's levels against the substrate's, from where a common vacuum level puts them."}, "search": ["the learned potential PET-MAD, with D3's dispersion, relaxed 32 placings, and has a work of separation of 0.67 J/m² for this one", "SrO ends, before relaxing and in one cell of its face, in SrO, SrO at 2.6 Å", "DyH₂ ends, before relaxing and in one cell of its face, in H, Dy at 0.7 Å, H at 1.5 Å, H at 3.0 Å", "the potential has no spin, and was given Y in place of Dy"], "other_endings": [], "bonding": "shortest distance across 2.22 Å (Dy–O, the film's atom first); contacts within 1.17 times their covalent radii and 0.7 Å of both atoms' shortest: Dy–O 1.5 per nm² at 2.22 Å, H–Sr 3.0 per nm² at 2.48–2.62 Å, Dy–Sr 3.0 per nm² at 3.67 Å", "structure": {"cell_A": [[3.641, 0.0, 0.0], [0.0, 18.204, 0.0], [0.0, 0.0, 43.2]], "symbols": "Sr O Sr O Sr O Sr O Sr O Sr O Sr O Sr O Sr O Sr O Sr O Sr O Sr O Sr O Sr O Sr O Sr O Sr O Sr O Sr O Sr O Sr O Sr O Sr O Sr O Sr O Sr O Sr O Sr O Sr O Sr O Sr O Sr O Sr O Sr O H Dy H H Dy H H Dy H H Dy H H Dy H H Dy H H Dy H H Dy H H Dy H H Dy H H Dy H H Dy H H Dy H H Dy H H Dy H H Dy H H Dy H H Dy H H Dy H H Dy H H Dy H H Dy H H Dy H H Dy H", "substrate_atoms": 70, "positions_from_the_learned_potential_A": [[3.64, 0.0, 7.14], [1.82, 1.82, 7.22], [1.82, 1.82, 9.69], [3.64, 0.0, 9.7], [0.0, 0.0, 12.28], [1.82, 1.82, 12.28], [1.82, 1.82, 14.85], [0.0, 0.0, 14.85], [0.0, 0.0, 17.42], [1.82, 1.82, 17.42], [1.83, 1.84, 19.98], [0.0, 18.12, 20.09], [0.02, 0.11, 22.6], [1.84, 1.78, 22.39], [3.64, 3.64, 7.14], [1.82, 5.46, 7.22], [1.82, 5.46, 9.69], [3.64, 3.64, 9.7], [-0.0, 3.64, 12.28], [1.82, 5.46, 12.28], [1.82, 5.46, 14.85], [-0.0, 3.64, 14.85], [-0.0, 3.64, 17.42], [1.82, 5.46, 17.42], [1.82, 5.46, 20.0], [0.0, 3.61, 19.99], [0.0, 3.65, 22.55], [1.83, 5.41, 22.46], [3.64, 7.28, 7.14], [1.82, 9.1, 7.22], [1.82, 9.1, 9.69], [3.64, 7.28, 9.7], [-0.0, 7.28, 12.28], [1.82, 9.1, 12.28], [1.82, 9.1, 14.85], [-0.0, 7.28, 14.85], [-0.0, 7.28, 17.42], [1.82, 9.1, 17.42], [1.82, 9.1, 20.01], [3.64, 7.28, 20.05], [3.64, 7.28, 22.58], [1.82, 9.13, 22.47], [3.64, 10.92, 7.14], [1.82, 12.74, 7.22], [1.82, 12.74, 9.69], [3.64, 10.92, 9.7], [-0.0, 10.92, 12.28], [1.82, 12.74, 12.28], [1.82, 12.74, 14.85], [-0.0, 10.92, 14.85], [-0.0, 10.92, 17.42], [1.82, 12.74, 17.42], [1.82, 12.71, 19.99], [0.0, 10.94, 20.03], [0.0, 10.89, 22.59], [1.83, 12.82, 22.4], [3.64, 14.56, 7.14], [1.82, 16.38, 7.22], [1.82, 16.39, 9.69], [3.64, 14.56, 9.7], [-0.0, 14.56, 12.28], [1.82, 16.38, 12.28], [1.82, 16.38, 14.85], [-0.0, 14.56, 14.85], [-0.0, 14.56, 17.42], [1.82, 16.38, 17.42], [1.82, 16.38, 19.95], [0.0, 14.65, 20.05], [3.64, 14.49, 22.57], [1.81, 16.38, 23.16], [3.63, 11.15, 36.06], [3.63, 13.19, 35.09], [1.81, 12.21, 34.36], [3.62, 13.21, 32.9], [1.8, 12.22, 32.09], [3.62, 11.24, 31.31], [1.79, 12.26, 29.85], [3.62, 11.25, 29.09], [3.62, 13.31, 28.27], [3.61, 11.2, 26.86], [3.61, 13.23, 26.13], [1.79, 12.21, 25.27], [1.81, 8.11, 36.06], [1.81, 10.16, 35.09], [3.63, 9.17, 34.36], [1.8, 10.17, 32.9], [3.62, 9.19, 32.09], [1.8, 8.2, 31.31], [3.61, 9.21, 29.88], [1.79, 8.22, 29.13], [1.79, 10.26, 28.31], [1.79, 8.23, 26.91], [1.79, 10.22, 26.12], [3.62, 9.25, 25.17], [3.63, 5.08, 36.06], [3.63, 7.12, 35.09], [1.81, 6.14, 34.36], [3.62, 7.14, 32.9], [1.8, 6.15, 32.09], [3.62, 5.17, 31.31], [1.79, 6.15, 29.87], [3.61, 5.17, 29.09], [3.61, 7.23, 28.37], [3.61, 5.2, 26.84], [3.61, 7.26, 26.23], [1.79, 6.41, 25.27], [1.81, 2.05, 36.06], [1.81, 4.09, 35.09], [3.63, 3.1, 34.36], [1.8, 4.11, 32.9], [3.62, 3.12, 32.09], [1.8, 2.13, 31.31], [3.61, 3.12, 29.85], [1.8, 2.14, 29.06], [1.79, 4.2, 28.25], [1.79, 2.22, 26.79], [1.79, 4.29, 26.05], [3.62, 3.29, 25.13], [3.63, 17.22, 36.06], [3.63, 1.05, 35.09], [1.81, 0.07, 34.36], [3.62, 1.07, 32.9], [1.8, 0.08, 32.09], [3.62, 17.3, 31.31], [1.8, 0.08, 29.81], [3.62, 17.29, 28.97], [3.61, 1.15, 28.23], [3.61, 17.23, 26.49], [3.61, 1.22, 26.09], [1.79, 0.33, 25.06], [1.81, 14.18, 36.06], [1.81, 16.22, 35.09], [3.63, 15.24, 34.36], [1.8, 16.24, 32.9], [3.62, 15.25, 32.09], [1.8, 14.27, 31.31], [3.61, 15.28, 29.81], [1.8, 14.31, 29.03], [1.79, 16.33, 28.19], [1.79, 14.39, 26.68], [1.8, 16.34, 25.39], [3.62, 15.08, 25.0]], "relaxed_positions_A": [[3.64, 0.0, 7.14], [1.82, 1.82, 7.22], [1.82, 1.82, 9.69], [3.64, 0.0, 9.7], [0.0, 0.0, 12.28], [1.82, 1.82, 12.28], [1.82, 1.82, 14.85], [0.0, 0.0, 14.85], [0.0, 0.0, 17.42], [1.82, 1.82, 17.42], [1.82, 1.84, 19.99], [0.0, 18.13, 20.09], [0.01, 0.11, 22.65], [1.83, 1.8, 22.41], [3.64, 3.64, 7.14], [1.82, 5.46, 7.22], [1.82, 5.46, 9.69], [3.64, 3.64, 9.7], [0.0, 3.64, 12.28], [1.82, 5.46, 12.28], [1.82, 5.46, 14.85], [0.0, 3.64, 14.85], [0.0, 3.64, 17.42], [1.82, 5.46, 17.42], [1.82, 5.47, 19.99], [0.0, 3.61, 19.97], [-0.0, 3.67, 22.53], [1.82, 5.41, 22.43], [3.64, 7.28, 7.14], [1.82, 9.1, 7.22], [1.82, 9.1, 9.69], [3.64, 7.28, 9.7], [0.0, 7.28, 12.28], [1.82, 9.1, 12.28], [1.82, 9.1, 14.85], [0.0, 7.28, 14.85], [0.0, 7.28, 17.42], [1.82, 9.1, 17.42], [1.82, 9.1, 20.01], [3.64, 7.28, 20.03], [3.64, 7.28, 22.6], [1.82, 9.14, 22.45], [3.64, 10.92, 7.14], [1.82, 12.74, 7.22], [1.82, 12.74, 9.69], [3.64, 10.92, 9.7], [0.0, 10.92, 12.28], [1.82, 12.74, 12.28], [1.82, 12.74, 14.85], [0.0, 10.92, 14.85], [0.0, 10.92, 17.42], [1.82, 12.74, 17.42], [1.82, 12.72, 19.99], [0.0, 10.95, 20.0], [-0.0, 10.9, 22.59], [1.82, 12.81, 22.4], [3.64, 14.56, 7.14], [1.82, 16.38, 7.22], [1.82, 16.39, 9.69], [3.64, 14.56, 9.7], [0.0, 14.56, 12.28], [1.82, 16.38, 12.28], [1.82, 16.38, 14.85], [0.0, 14.56, 14.85], [0.0, 14.56, 17.42], [1.82, 16.38, 17.42], [1.82, 16.39, 19.97], [0.0, 14.65, 20.05], [3.64, 14.48, 22.59], [1.81, 16.39, 23.23], [3.62, 11.14, 36.0], [3.62, 13.18, 35.03], [1.8, 12.2, 34.31], [3.62, 13.2, 32.84], [1.79, 12.21, 32.03], [3.61, 11.22, 31.25], [1.79, 12.24, 29.83], [3.61, 11.23, 29.06], [3.61, 13.31, 28.28], [3.61, 11.18, 26.82], [3.61, 13.22, 26.17], [1.79, 12.22, 25.21], [1.8, 8.1, 36.0], [1.8, 10.15, 35.03], [3.62, 9.16, 34.31], [1.8, 10.16, 32.84], [3.61, 9.18, 32.03], [1.79, 8.19, 31.25], [3.61, 9.2, 29.84], [1.79, 8.21, 29.1], [1.79, 10.25, 28.3], [1.79, 8.22, 26.89], [1.79, 10.22, 26.15], [3.62, 9.23, 25.15], [3.62, 5.07, 36.0], [3.62, 7.11, 35.03], [1.8, 6.13, 34.31], [3.62, 7.13, 32.84], [1.79, 6.14, 32.03], [3.61, 5.16, 31.25], [1.79, 6.14, 29.84], [3.61, 5.15, 29.06], [3.61, 7.22, 28.37], [3.61, 5.19, 26.82], [3.61, 7.26, 26.27], [1.79, 6.41, 25.22], [1.8, 2.04, 36.0], [1.8, 4.08, 35.03], [3.62, 3.09, 34.31], [1.8, 4.1, 32.84], [3.61, 3.11, 32.03], [1.79, 2.12, 31.25], [3.61, 3.1, 29.83], [1.79, 2.13, 29.04], [1.79, 4.18, 28.26], [1.79, 2.23, 26.78], [1.79, 4.29, 26.1], [3.61, 3.29, 25.12], [3.62, 17.2, 36.0], [3.62, 1.04, 35.03], [1.8, 0.06, 34.31], [3.62, 1.06, 32.84], [1.79, 0.07, 32.03], [3.61, 17.29, 31.25], [1.79, 0.05, 29.79], [3.61, 17.28, 28.91], [3.61, 1.15, 28.24], [3.62, 17.25, 26.44], [3.61, 1.24, 26.13], [1.78, 0.36, 25.05], [1.8, 14.17, 36.0], [1.8, 16.21, 35.03], [3.62, 15.23, 34.31], [1.8, 16.23, 32.84], [3.61, 15.24, 32.03], [1.79, 14.26, 31.25], [3.61, 15.26, 29.79], [1.79, 14.29, 29.0], [1.79, 16.31, 28.14], [1.79, 14.37, 26.67], [1.8, 16.33, 25.45], [3.62, 15.06, 25.01]], "largest_force_eV_per_A": 0.069}, "run_times": ["structure search with the learned potential PET-MAD and D3 (142 atoms): 181 s on 16 vCPUs (AMD EPYC).", "r²SCAN+rVV10 potentials and edges of a bulk crystal in our DFT code (2 atoms): 6 s on 16 vCPUs (Intel Xeon).", "HSE06 band edges of a bulk crystal in our DFT code (2 atoms): 6 s on 16 vCPUs (Intel Xeon).", "r²SCAN+rVV10 relaxation of a slab in our DFT code, 3 runs (70 to 142 atoms): 59 to 478 s each on 16 vCPUs (AMD EPYC).", "r²SCAN+rVV10 single point of a slab in our DFT code, 3 runs (70 to 142 atoms): 47 to 778 s each on 16 vCPUs (AMD EPYC)."]}